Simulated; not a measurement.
{"formula": "Ca2InF7", "space_group": "P2_1/c", "property": "effective masses", "method": {"name": "r²SCAN without spin–orbit coupling or phonons, as the bare bands' conductivity masses, averaged over each edge's carriers at 300 K", "program": "The DFT code and BoltzTraP2 26.3.1", "known_error": "We have no test on bands as narrow as its holes', whose masses depend strongly on the functional, and whose real carriers often hop as small polarons, while in our tests the electrons' masses of 12 semiconductors were 8% off HSE06's."}, "notes": ["A carrier's mass is the harmonic mean over directions.", "The distance to the next band is the least at one k-point, among the states within 0.1 eV of the edge.", "A density-of-states mass gives the effective density of states at 300 K, and can lie under the conductivity mass where a band isn't parabolic.", "Values are capped at 50 mₑ. A heavier mass is only rough, and the interpolation's noise can make it far too light.", "Coordinates of k are in the reciprocal axes of the conventional cell.", "The remaining notes are on the crystal's structure and ground state.", "The gap of a halide in r²SCAN is typically 25 to 35% too narrow, by our tests."], "structure": {"cell": {"a": 5.29, "b": 11.753, "c": 7.967, "beta": 90.66}, "sites": [["Ca", "4e", 0.2295, 0.0625, 0.3252], ["Ca", "4e", 0.2292, 0.722, 0.4439], ["In", "4e", 0.2803, 0.1258, 0.7882], ["F", "4e", 0.0017, 0.2419, 0.3096], ["F", "4e", 0.0057, 0.1036, 0.5821], ["F", "4e", 0.1846, 0.5453, 0.2936], ["F", "4e", 0.2085, 0.1461, 0.0443], ["F", "4e", 0.3504, 0.5729, 0.6246], ["F", "4e", 0.5, 0.2224, 0.2952], ["F", "4e", 0.4977, 0.1028, 0.5686]], "relaxed_in": "r²SCAN", "starting_structure": "a guess, made by putting other elements into another crystal's structure, and relaxing or resizing it with learned potentials"}, "values": {"electron_mass_mₑ": 0.63, "electron_masses_by_direction_mₑ": {"at 6° from a": 0.6, "along b": 0.61, "at 6° from the normal to the ab plane": 0.69}, "electron_density_of_states_mass_mₑ": 0.62, "effective_density_of_conduction_states_at_300_K_per_cm3": 1.2e+19, "conduction_bottom_at": "Γ", "distance_to_the_next_conduction_band_eV": 0.75, "hole_mass_mₑ": 42, "hole_masses_by_direction_mₑ": {"along b": 30, "along c": 39, "normal to the bc plane": "over 50"}, "hole_density_of_states_mass_mₑ": 23, "effective_density_of_valence_states_at_300_K_per_cm3": 2.7e+21, "valence_top_at": "near k = (0.25, 0, 0.2)", "distance_to_the_next_valence_band_eV": 0.0}, "ground_state": {"method": "r²SCAN", "program": "dft", "energy_above_hull_meV_per_atom": 3, "magnetic_order": "none"}, "notes_on_the_results": {"notes": ["Holes, whose edge lies at a point near k = (0.25, 0, 0.2): 29.5 mₑ along b, 38.7 along c and 89 normal to the bc plane, with a harmonic mean of 42.2. Their density-of-states mass, with all bands and valleys, is 22.8 mₑ. At the edge's own wavevector, the next band lies 0.06 eV lower. Among the states within 0.1 eV of the edge, that vertical distance falls to zero."]}, "run_times": {"this_property": ["r²SCAN single point with band energies, 6 runs (40 atoms, 24 k-points): from 9 s (bands at 1 k-point) to 1.9 min (bands at 320 k-points) on 16 vCPUs (AMD EPYC), summing to 5.4 min.", "BoltzTraP2, band interpolation and Boltzmann transport (40 atoms, 22 bands, 308 irreducible k-points): 7 s on 4 vCPUs (AMD EPYC).", "Together these used 87 vCPU-minutes."]}}